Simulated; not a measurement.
{"material": "P6₃/mmc WSe₂(0001) on I-42m Cu₂ZnGeSe₄(001)", "family": "junctions of semiconductors and insulators", "design": {"substrate": "Cu2ZnGeSe4", "film": "WSe2", "fit": 1}, "method": "One abrupt interface between two stoichiometric slabs in vacuum, at 0 K, with the film strained to the substrate. Indices are on the axes of each space group's standard setting. Each crystal was relaxed beforehand in r²SCAN+rVV10 in VASP. The learned potential PET-MAD ranked its faces and endings, and with D3 chose the arrangement, and but for magnetic metals and some other magnets set the film's thinning and inner displacements and each slab's far face, which DFT holds as they are. r²SCAN+rVV10 in our DFT code (PAW, 480 eV, dipole correction) relaxed up to 6 Å on each side of the interface, and the same atoms of each slab alone, for up to three pairs of endings. The values are those of the pair with the highest work of separation less the cost of its two cuts, which is the potential's less what the bare slabs gain in DFT. Band edges are those of the unstrained bulk crystals in HSE06, plus any spin–orbit shift from r²SCAN in VASP, lined up by the atoms' potentials in each slab's middle, and followed to the interface along any field there.", "check_against_measurements": {"summary": "The valence offsets were compared with published measurements on 103 pairs, whatever face was measured, and the conduction offsets on 40, many of them derived from measured gaps. They were 0.91 and 0.93 eV off (root mean square). Half of the valence offsets were within 0.38 eV, but 19 missed by over 1 eV, and the worst by 3.9 eV. Sorted afterwards, those with a face that is said to be made neutral by a partly filled plane, or with a warning of a field, did no better than predicting no change, and those with a gap of over 6 eV were about 1.2 eV off. The work and the dipole are unchecked. About a fifth of the library was added after this comparison: most of its magnets, ordered alloys and semimetals, every crystal of over 24 atoms, and those with Pr, Nd or a noble gas.", "properties": {"valence offset": {"bar": "missed, with a mean error in a change of 0.92 eV, against a bar of 0.35 and 1.76 for predicting no change", "least_change_taken_as_resolved": "0.95 eV"}, "conduction offset": {"bar": "missed, with a mean error in a change of 0.70 eV, against a bar of 0.35 and 1.42 for predicting no change", "least_change_taken_as_resolved": "0.95 eV"}}}, "warnings": ["Nothing tests how far the two crystals would react in time, or whether this interface could be grown. Other faces, endings or oxygen contents can give very different values."], "caution": "Some of these results are doubtful; see the notes after them.", "substrate": {"formula": "Cu2ZnGeSe4", "space_group": "I-42m", "lattice_lengths_A": [5.562, 5.562, 11.136], "face": "(001)", "cells_in_the_ending": 1, "outer_planes_before_relaxing": "Cu, Se₂ at 1.3 Å, ZnGe at 2.8 Å (the cut goes through a plane of Cu₂, and leaves it partly filled, with Cu)", "on_the_relaxed_bare_face": "each element's outermost atom lies at a depth of 0.0 Å for Cu, 0.2 Å for Se, 1.6 Å for Zn and 1.7 Å for Ge", "hse06_gap_eV": 0.8, "r2scan_rvv10_gap_without_spin_orbit_coupling_eV": 0.11, "spin_orbit_coupling_included": true, "bare_ionisation_energy_eV": 5.18, "bare_electron_affinity_eV": 4.38}, "film": {"formula": "WSe2", "space_group": "P6_3/mmc", "lattice_lengths_A": [3.299, 3.299, 13.083], "face": "(0001)", "cells_in_the_ending": 1, "outer_planes_before_relaxing": "Se, W at 1.7 Å", "on_the_relaxed_bare_face": "each element's outermost atom lies at a depth of 0.0 Å for Se and 1.7 Å for W", "note": "The lattice lengths are the unstrained crystal's, and the bare levels the strained film's.", "hse06_gap_eV": 1.42, "r2scan_rvv10_gap_without_spin_orbit_coupling_eV": 1.12, "spin_orbit_coupling_included": true, "bare_ionisation_energy_eV": 5.08, "bare_electron_affinity_eV": 3.66}, "fit": "10 cells of WSe₂(0001) on 3 of Cu₂ZnGeSe₄(001), with [1-100] along [100], in 92.8 Å² and 216 atoms; the film is strained by +1.1% and −2.7% in the plane and +0.8% along its normal", "values": {"valence_offset_eV": -0.35, "conduction_offset_eV": 0.27, "work_of_separation_J_per_m2": 0.36, "shortest_distance_across_A": 2.52, "interface_dipole_eV": -0.45, "alignment": "straddling (type I), with the lower conduction edge in Cu₂ZnGeSe₄ and the higher valence edge in Cu₂ZnGeSe₄"}, "standard_errors": {}, "definitions": {"valence_offset_eV": "The film's valence edge less the substrate's.", "conduction_offset_eV": "The film's conduction edge less the substrate's.", "work_of_separation_J_per_m2": "The energy to part the interface into two relaxed slabs, with the film still strained.", "shortest_distance_across_A": "The shortest distance between an atom of the substrate and one of the film.", "interface_dipole_eV": "How far joining raises the film's levels against the substrate's, from where a common vacuum level puts them."}, "search": ["the learned potential PET-MAD, with D3's dispersion, relaxed 32 placings, and has a work of separation of 0.45 J/m² for this one", "Cu₂ZnGeSe₄ ends, before relaxing and in one cell of its face, in Cu, Se₂ at 1.3 Å, ZnGe at 2.8 Å (the cut goes through a plane of Cu₂, and leaves it partly filled, with Cu)", "WSe₂ ends, before relaxing and in one cell of its face, in Se, W at 1.7 Å"], "other_endings": [], "bonding": "shortest distance across 2.52 Å (Se–Cu, the film's atom first); contacts within 1.17 times their covalent radii and 0.7 Å of both atoms' shortest: Se–Cu 2.2 per nm² at 2.52–2.53 Å", "structure": {"cell_A": [[5.562, 0.0, 0.0], [0.0, 16.684, 0.0], [0.0, 0.0, 60.48]], "symbols": "Cu Se Se Zn Ge Se Se Cu Cu Se Se Zn Ge Se Se Cu Cu Se Se Zn Ge Se Se Cu Cu Se Se Zn Ge Se Se Cu Cu Se Se Zn Ge Se Se Cu Cu Se Se Zn Ge Se Se Cu Cu Se Se Zn Ge Se Se Cu Cu Se Se Zn Ge Se Se Cu Cu Se Se Zn Ge Se Se Cu Cu Se Se Zn Ge Se Se Cu Cu Se Se Zn Ge Se Se Cu Cu Se Se Zn Ge Se Se Cu Se W Se Se W Se Se W Se Se W Se Se W Se Se W Se Se W Se Se W Se Se W Se Se W Se Se W Se Se W Se Se W Se Se W Se Se W Se Se W Se Se W Se Se W Se Se W Se Se W Se Se W Se Se W Se Se W Se Se W Se Se W Se Se W Se Se W Se Se W Se Se W Se Se W Se Se W Se Se W Se Se W Se Se W Se Se W Se Se W Se Se W Se Se W Se Se W Se Se W Se", "substrate_atoms": 96, "positions_from_the_learned_potential_A": [[2.78, 5.58, 7.15], [1.17, 4.06, 7.34], [4.4, 1.51, 7.34], [2.78, 2.78, 8.75], [5.56, 5.56, 8.81], [4.18, 4.2, 10.25], [1.37, 1.36, 10.25], [5.56, 2.78, 11.59], [2.78, 5.56, 11.59], [4.14, 1.42, 12.93], [1.42, 4.14, 12.93], [5.56, 5.56, 14.37], [2.78, 2.78, 14.37], [1.42, 1.42, 15.81], [4.14, 4.14, 15.81], [2.78, 5.56, 17.16], [5.56, 2.78, 17.16], [1.36, 4.2, 18.5], [4.2, 1.36, 18.5], [2.78, 2.78, 19.94], [5.56, 5.56, 19.94], [4.2, 4.2, 21.38], [1.36, 1.36, 21.38], [0.01, 2.79, 22.73], [2.78, 5.56, 22.74], [4.16, 1.43, 24.06], [1.41, 4.15, 24.09], [5.55, 0.01, 25.54], [2.79, 2.79, 25.51], [1.58, 1.3, 26.93], [4.04, 4.22, 26.97], [5.53, 2.69, 27.78], [2.78, 11.14, 7.15], [1.17, 9.62, 7.34], [4.4, 7.07, 7.34], [2.78, 8.34, 8.75], [5.56, 11.12, 8.81], [4.18, 9.76, 10.25], [1.37, 6.92, 10.25], [5.56, 8.34, 11.59], [2.78, 11.12, 11.59], [4.14, 6.98, 12.93], [1.42, 9.71, 12.93], [5.56, 11.12, 14.37], [2.78, 8.34, 14.37], [1.42, 6.98, 15.81], [4.14, 9.71, 15.81], [2.78, 11.12, 17.16], [5.56, 8.34, 17.16], [1.36, 9.76, 18.5], [4.2, 6.92, 18.5], [2.78, 8.34, 19.94], [5.56, 11.12, 19.94], [4.2, 9.76, 21.38], [1.36, 6.92, 21.38], [5.55, 8.33, 22.73], [2.78, 11.12, 22.75], [4.15, 6.98, 24.08], [1.4, 9.7, 24.07], [5.56, 5.56, 25.56], [2.77, 8.33, 25.51], [1.52, 6.9, 26.97], [3.98, 9.82, 26.93], [0.03, 8.44, 27.79], [2.78, 0.02, 7.15], [1.17, 15.18, 7.34], [4.4, 12.63, 7.34], [2.78, 13.9, 8.75], [5.56, 16.68, 8.81], [4.18, 15.32, 10.25], [1.37, 12.48, 10.25], [5.56, 13.9, 11.59], [2.78, 16.68, 11.59], [4.14, 12.54, 12.93], [1.42, 15.27, 12.93], [5.56, 16.68, 14.37], [2.78, 13.9, 14.37], [1.42, 12.54, 15.81], [4.14, 15.27, 15.81], [2.78, 16.68, 17.16], [5.56, 13.9, 17.16], [1.36, 15.32, 18.5], [4.2, 12.49, 18.5], [2.78, 13.9, 19.94], [5.56, 16.68, 19.94], [4.2, 15.32, 21.38], [1.36, 12.49, 21.38], [0.0, 13.9, 22.72], [2.78, 16.68, 22.75], [4.17, 12.54, 24.07], [1.39, 15.26, 24.07], [0.01, 11.12, 25.56], [2.78, 13.91, 25.49], [1.6, 12.42, 26.96], [3.96, 15.4, 26.95], [5.56, 13.91, 27.47], [0.9, 10.54, 53.33], [1.81, 8.88, 51.66], [0.9, 10.54, 49.99], [1.8, 8.87, 46.67], [0.89, 10.54, 44.99], [1.8, 8.87, 43.32], [0.88, 10.54, 40.08], [1.8, 8.88, 38.41], [0.88, 10.54, 36.73], [0.0, 8.89, 33.53], [4.65, 10.55, 31.85], [0.02, 8.87, 30.2], [0.9, 13.88, 53.33], [1.81, 12.21, 51.66], [0.9, 13.88, 49.99], [1.8, 12.21, 46.67], [0.89, 13.88, 44.99], [1.8, 12.21, 43.32], [0.88, 13.88, 40.08], [1.8, 12.21, 38.41], [0.88, 13.88, 36.73], [5.56, 12.22, 33.53], [4.65, 13.89, 31.86], [5.55, 12.22, 30.18], [3.68, 12.21, 53.33], [4.59, 10.54, 51.66], [3.68, 12.21, 49.99], [4.59, 10.54, 46.67], [3.67, 12.21, 44.99], [4.58, 10.54, 43.32], [3.66, 12.21, 40.08], [4.58, 10.54, 38.41], [3.66, 12.21, 36.73], [2.78, 10.56, 33.53], [1.86, 12.22, 31.86], [2.77, 10.55, 30.19], [0.9, 0.53, 53.33], [1.81, 15.55, 51.66], [0.9, 0.53, 49.99], [1.8, 15.55, 46.67], [0.89, 0.53, 44.99], [1.8, 15.55, 43.32], [0.88, 0.53, 40.08], [1.8, 15.55, 38.41], [0.88, 0.53, 36.73], [5.56, 15.56, 33.53], [4.64, 0.54, 31.86], [0.01, 15.55, 30.18], [3.68, 15.55, 53.33], [4.59, 13.88, 51.66], [3.68, 15.55, 49.99], [4.59, 13.88, 46.67], [3.67, 15.55, 44.99], [4.58, 13.88, 43.32], [3.66, 15.55, 40.08], [4.58, 13.88, 38.41], [3.66, 15.55, 36.73], [2.78, 13.89, 33.53], [1.87, 15.56, 31.86], [2.78, 13.89, 30.19], [0.9, 3.87, 53.33], [1.81, 2.2, 51.66], [0.9, 3.87, 49.99], [1.8, 2.2, 46.67], [0.89, 3.87, 44.99], [1.8, 2.2, 43.32], [0.88, 3.87, 40.08], [1.8, 2.2, 38.41], [0.88, 3.87, 36.73], [5.55, 2.21, 33.53], [4.64, 3.89, 31.87], [5.54, 2.23, 30.2], [3.68, 2.2, 53.33], [4.59, 0.53, 51.66], [3.68, 2.2, 49.99], [4.59, 0.53, 46.67], [3.67, 2.2, 44.99], [4.58, 0.53, 43.32], [3.66, 2.2, 40.08], [4.58, 0.53, 38.41], [3.66, 2.2, 36.73], [2.78, 0.54, 33.53], [1.86, 2.21, 31.86], [2.78, 0.54, 30.19], [0.9, 7.21, 53.33], [1.81, 5.54, 51.66], [0.9, 7.21, 49.99], [1.8, 5.54, 46.67], [0.89, 7.21, 44.99], [1.8, 5.54, 43.32], [0.88, 7.21, 40.08], [1.8, 5.54, 38.41], [0.88, 7.21, 36.73], [5.56, 5.54, 33.55], [4.65, 7.21, 31.88], [5.56, 5.55, 30.19], [3.68, 5.54, 53.33], [4.59, 3.87, 51.66], [3.68, 5.54, 49.99], [4.59, 3.87, 46.67], [3.67, 5.54, 44.99], [4.58, 3.87, 43.32], [3.66, 5.54, 40.08], [4.58, 3.87, 38.41], [3.66, 5.54, 36.73], [2.77, 3.87, 33.54], [1.86, 5.55, 31.88], [2.77, 3.88, 30.2], [3.68, 8.88, 53.33], [4.59, 7.21, 51.66], [3.68, 8.87, 49.99], [4.59, 7.21, 46.67], [3.67, 8.87, 44.99], [4.58, 7.21, 43.32], [3.66, 8.88, 40.08], [4.58, 7.21, 38.41], [3.66, 8.87, 36.73], [2.78, 7.22, 33.54], [1.88, 8.88, 31.87], [2.8, 7.21, 30.21]], "relaxed_positions_A": [[2.78, 5.58, 7.15], [1.17, 4.06, 7.34], [4.4, 1.51, 7.34], [2.78, 2.78, 8.75], [5.56, 5.56, 8.81], [4.18, 4.2, 10.25], [1.37, 1.36, 10.25], [5.56, 2.78, 11.59], [2.78, 5.56, 11.59], [4.14, 1.42, 12.93], [1.42, 4.14, 12.93], [5.56, 5.56, 14.37], [2.78, 2.78, 14.37], [1.42, 1.42, 15.81], [4.14, 4.14, 15.81], [2.78, 5.56, 17.16], [5.56, 2.78, 17.16], [1.36, 4.2, 18.5], [4.2, 1.36, 18.5], [2.78, 2.78, 19.94], [5.56, 5.56, 19.94], [4.2, 4.2, 21.38], [1.36, 1.36, 21.38], [0.01, 2.79, 22.72], [2.78, 5.56, 22.73], [4.16, 1.42, 24.05], [1.41, 4.15, 24.07], [5.56, 0.01, 25.54], [2.8, 2.79, 25.48], [1.6, 1.3, 26.93], [4.03, 4.24, 26.96], [5.54, 2.69, 27.72], [2.78, 11.14, 7.15], [1.17, 9.62, 7.34], [4.4, 7.07, 7.34], [2.78, 8.34, 8.75], [5.56, 11.12, 8.81], [4.18, 9.76, 10.25], [1.37, 6.92, 10.25], [5.56, 8.34, 11.59], [2.78, 11.12, 11.59], [4.14, 6.98, 12.93], [1.42, 9.71, 12.93], [5.56, 11.12, 14.37], [2.78, 8.34, 14.37], [1.42, 6.98, 15.81], [4.14, 9.71, 15.81], [2.78, 11.12, 17.16], [5.56, 8.34, 17.16], [1.36, 9.76, 18.5], [4.2, 6.92, 18.5], [2.78, 8.34, 19.94], [5.56, 11.12, 19.94], [4.2, 9.76, 21.38], [1.36, 6.92, 21.38], [5.55, 8.34, 22.71], [2.79, 11.13, 22.73], [4.16, 6.97, 24.07], [1.4, 9.7, 24.05], [5.57, 5.56, 25.55], [2.78, 8.34, 25.48], [1.55, 6.89, 26.96], [3.98, 9.83, 26.92], [0.04, 8.44, 27.72], [2.78, 0.02, 7.15], [1.17, 15.18, 7.34], [4.4, 12.63, 7.34], [2.78, 13.9, 8.75], [5.56, 16.68, 8.81], [4.18, 15.32, 10.25], [1.37, 12.48, 10.25], [5.56, 13.9, 11.59], [2.78, 16.68, 11.59], [4.14, 12.54, 12.93], [1.42, 15.27, 12.93], [5.56, 16.68, 14.37], [2.78, 13.9, 14.37], [1.42, 12.54, 15.81], [4.14, 15.27, 15.81], [2.78, 16.68, 17.16], [5.56, 13.9, 17.16], [1.36, 15.32, 18.5], [4.2, 12.49, 18.5], [2.78, 13.9, 19.94], [5.56, 16.68, 19.94], [4.2, 15.32, 21.38], [1.36, 12.49, 21.38], [0.0, 13.91, 22.7], [2.78, 16.69, 22.73], [4.17, 12.55, 24.05], [1.4, 15.27, 24.06], [0.01, 11.11, 25.53], [2.78, 13.9, 25.47], [1.62, 12.4, 26.95], [3.95, 15.4, 26.96], [5.57, 13.9, 27.32], [0.85, 10.55, 53.51], [1.76, 8.88, 51.84], [0.85, 10.55, 50.17], [1.75, 8.88, 46.85], [0.84, 10.55, 45.17], [1.75, 8.88, 43.5], [0.83, 10.55, 40.27], [1.74, 8.88, 38.59], [0.83, 10.55, 36.91], [-0.0, 8.89, 33.55], [4.64, 10.56, 31.87], [0.01, 8.87, 30.21], [0.85, 13.89, 53.51], [1.76, 12.22, 51.84], [0.85, 13.89, 50.17], [1.75, 12.22, 46.85], [0.84, 13.89, 45.17], [1.75, 12.22, 43.5], [0.83, 13.89, 40.27], [1.74, 12.22, 38.59], [0.83, 13.89, 36.91], [5.55, 12.22, 33.54], [4.64, 13.89, 31.87], [5.55, 12.22, 30.19], [3.63, 12.22, 53.51], [4.54, 10.55, 51.84], [3.63, 12.22, 50.17], [4.53, 10.55, 46.85], [3.62, 12.22, 45.17], [4.53, 10.55, 43.5], [3.61, 12.22, 40.27], [4.53, 10.55, 38.59], [3.61, 12.22, 36.91], [2.78, 10.56, 33.55], [1.86, 12.22, 31.87], [2.77, 10.56, 30.2], [0.85, 0.54, 53.51], [1.76, 15.56, 51.84], [0.85, 0.54, 50.17], [1.75, 15.55, 46.85], [0.84, 0.54, 45.17], [1.75, 15.55, 43.5], [0.83, 0.54, 40.27], [1.74, 15.56, 38.59], [0.83, 0.54, 36.91], [5.55, 15.56, 33.55], [4.64, 0.54, 31.88], [0.0, 15.56, 30.2], [3.63, 15.56, 53.51], [4.54, 13.89, 51.84], [3.63, 15.55, 50.17], [4.53, 13.89, 46.85], [3.62, 15.55, 45.17], [4.53, 13.89, 43.5], [3.61, 15.56, 40.27], [4.53, 13.89, 38.59], [3.61, 15.55, 36.91], [2.77, 13.89, 33.55], [1.86, 15.56, 31.88], [2.77, 13.89, 30.2], [0.85, 3.88, 53.51], [1.76, 2.21, 51.84], [0.85, 3.88, 50.17], [1.75, 2.21, 46.85], [0.84, 3.88, 45.17], [1.75, 2.21, 43.5], [0.83, 3.88, 40.27], [1.74, 2.21, 38.59], [0.83, 3.88, 36.91], [5.55, 2.21, 33.55], [4.63, 3.89, 31.88], [5.54, 2.23, 30.2], [3.63, 2.21, 53.51], [4.54, 0.54, 51.84], [3.63, 2.21, 50.17], [4.53, 0.54, 46.85], [3.62, 2.21, 45.17], [4.53, 0.54, 43.5], [3.61, 2.21, 40.27], [4.53, 0.54, 38.59], [3.61, 2.21, 36.91], [2.77, 0.54, 33.55], [1.86, 2.21, 31.88], [2.77, 0.54, 30.2], [0.85, 7.21, 53.51], [1.76, 5.55, 51.84], [0.85, 7.21, 50.17], [1.75, 5.54, 46.85], [0.84, 7.21, 45.17], [1.75, 5.54, 43.5], [0.83, 7.21, 40.27], [1.74, 5.54, 38.59], [0.83, 7.21, 36.91], [5.55, 5.54, 33.56], [4.65, 7.21, 31.89], [5.56, 5.55, 30.2], [3.63, 5.55, 53.51], [4.54, 3.88, 51.84], [3.63, 5.54, 50.17], [4.53, 3.87, 46.85], [3.62, 5.54, 45.17], [4.53, 3.88, 43.5], [3.61, 5.54, 40.27], [4.53, 3.88, 38.59], [3.61, 5.54, 36.91], [2.77, 3.88, 33.56], [1.86, 5.55, 31.89], [2.76, 3.88, 30.21], [3.63, 8.88, 53.51], [4.54, 7.21, 51.84], [3.63, 8.88, 50.17], [4.53, 7.21, 46.85], [3.62, 8.88, 45.17], [4.53, 7.21, 43.5], [3.61, 8.88, 40.27], [4.53, 7.21, 38.59], [3.61, 8.88, 36.91], [2.78, 7.22, 33.56], [1.88, 8.88, 31.88], [2.79, 7.21, 30.22]], "largest_force_eV_per_A": 0.016}, "notes_on_the_results": {"known_limit": "Our DFT code often warns that a k-mesh, which is shifted off Γ, lacks the crystal's symmetry. For 107 bulk crystals with that warning, the HSE06 gaps were within 0.1 eV of VASP's. Its effect on the slabs is untested. ", "warnings": ["Cu₂ZnGeSe₄'s bare levels, and so the dipole, are those of its partly filled plane, and may be far from a real surface's. So may the line-up, where the crystals hardly bond.", "The joined cell has rearranged, moving an atom of Se in WSe₂ by 1.8 Å, and another search could end elsewhere.", "Alone, the slab of WSe₂ has rearranged, moving an atom of Se by 1.8 Å, much as in the joined cell. Its bare levels are that slab's, and the work is measured against it."]}, "run_times": ["structure search with the learned potential PET-MAD and D3 (216 atoms): 343 s on 16 vCPUs (AMD EPYC).", "r²SCAN+rVV10 potentials and edges of a bulk crystal in our DFT code, 2 runs (6 to 8 atoms): 6 to 9 s each on 16 vCPUs (AMD EPYC, Intel Xeon).", "HSE06 band edges of a bulk crystal in our DFT code, 2 runs (6 to 8 atoms): 12 to 15 s each on 16 vCPUs (AMD EPYC).", "r²SCAN+rVV10 relaxation of a slab in our DFT code, 3 runs (96 to 216 atoms): 300 to 2,794 s each on 16 vCPUs (Intel Xeon).", "r²SCAN+rVV10 single point of a slab in our DFT code, 3 runs (96 to 216 atoms): 106 to 958 s each on 16 vCPUs (AMD EPYC, Intel Xeon)."]}